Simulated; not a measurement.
{"material": "I4₁md TaAs(001) on P4₁2₁2 SiO₂(001)", "family": "metals on semiconductors and insulators", "design": {"substrate": "SiO2 P4_12_12", "film": "TaAs", "fit": 1}, "method": "One abrupt interface between two stoichiometric slabs in vacuum, at 0 K, with the film strained to the substrate. Indices are on the axes of each space group's standard setting. Each crystal was relaxed beforehand in r²SCAN+rVV10 in VASP. The learned potential PET-MAD ranked its faces and endings, and with D3 chose the arrangement, and but for magnetic metals and some other magnets set the film's thinning and inner displacements and each slab's far face, which DFT holds as they are. r²SCAN+rVV10 in our DFT code (PAW, 480 eV, dipole correction) relaxed up to 6 Å on each side of the interface, and the same atoms of each slab alone, for up to three pairs of endings. The values are those of the pair with the highest work of separation less the cost of its two cuts, which is the potential's less what the bare slabs gain in DFT. Band edges are those of the unstrained bulk crystals in HSE06, plus any spin–orbit shift from r²SCAN in VASP, lined up by the atoms' potentials in each slab's middle, and followed to the interface along any field there.", "check_against_measurements": {"summary": "The barriers were compared with published measurements on 249 pairs, whatever face was measured and with a pair's two barriers related by its measured gap, and were 0.45 eV off for electrons and 0.53 for holes (root mean square), with the largest misses on wide gaps. Their differences between two substrates under one metal beat predicting none, though for electrons only narrowly without the gaps of over 5 eV, but those between two metals on one substrate didn't: they were 0.44 eV off against 0.38, though 70% of those measured at 0.2 eV or more had the right sign. The works were compared with those of 62 pairs, mostly from liquid drops on ceramics or glass and then raised by 28% (the median by which the solid metals' calculated surface energies exceed their liquids' measured surface tensions), and were 0.76 J/m² too high on average, most of all on nitrides, SiC and diamond, and their differences were worse than predicting none (1.04 against 0.54 J/m²). The dipole is unchecked. Where two metals' barriers were calculated to differ by 0.65 eV or more, the measured difference was typically a third of that, so a ranking of metals is the calculation's, and may not hold in real contacts. The 25 electron barriers that were calculated at 0.6 eV or less, with 1.5 eV or more for holes, were 0.5 eV too low on average. About a fifth of the library was added after this comparison: most of its magnets, ordered alloys and semimetals, every crystal of over 24 atoms, and those with Pr, Nd or a noble gas. Eleven electron barriers with those metals, seven of them Cr's, were then 0.77 eV off, or 0.43 without Cr on BN, which was 2.2 eV too low. Three more were stopped unfinished.", "properties": {"electron barrier": {"bar": "missed, with an error in a change of substrate of 0.63 eV, against a bar of 0.40 and 1.31 for predicting no change", "least_change_taken_as_resolved": "0.65 eV"}, "hole barrier": {"bar": "missed, with an error in a change of substrate of 0.80 eV, against a bar of 0.40 and 1.71 for predicting no change", "least_change_taken_as_resolved": "0.8 eV"}}, "failed": {"a barrier's change between two metals on one substrate": "an error of 0.44 eV, against a bar of 0.40 and 0.38 for predicting no change", "work of separation": "an error in a change of 1.04 J/m², against a bar of 0.45 and 0.54 for predicting no change"}}, "known_limit": "Against measurements of liquid metals on crystals with a gap, this method's works of separation did worse than predicting no change. They are those of ideal, clean faces, and can be many times the measured ones, above all on diamond, SiC and nitrides.", "warnings": ["Nothing tests how far the two crystals would react in time, or whether this interface could be grown. Other faces, endings or oxygen contents can give very different values."], "caution": "Some of these results are doubtful; see the notes after them.", "substrate": {"formula": "SiO2", "space_group": "P4_12_12", "lattice_lengths_A": [4.954, 4.954, 6.855], "face": "(001)", "cells_in_the_ending": 1, "outer_planes_before_relaxing": "O, Si at 0.4 Å, O at 0.9 Å, O at 1.7 Å", "on_the_relaxed_bare_face": "each element's outermost atom lies at a depth of 0.0 Å for O and 0.7 Å for Si", "hse06_gap_eV": 7.56, "r2scan_rvv10_gap_without_spin_orbit_coupling_eV": 6.27, "spin_orbit_coupling_included": false, "bare_ionisation_energy_eV": 10.78, "bare_electron_affinity_eV": 3.23}, "film": {"formula": "TaAs", "space_group": "I4_1md", "lattice_lengths_A": [3.437, 3.437, 11.67], "face": "(001)", "cells_in_the_ending": 1, "outer_planes_before_relaxing": "Ta, As at 1.0 Å, Ta at 2.9 Å", "on_the_relaxed_bare_face": "each element's outermost atom lies at a depth of 0.0 Å for As and 1.0 Å for Ta", "note": "The lattice lengths are the unstrained crystal's, and the bare levels the strained film's.", "bare_work_function_eV": 4.38}, "fit": "2 cells of TaAs(001) on 1 of SiO₂(001), with [110] along [100], in 24.5 Å² and 49 atoms; the film is strained by +1.9% and +1.9% in the plane and −1.3% along its normal", "values": {"electron_barrier_eV": 2.94, "hole_barrier_eV": 4.61, "work_of_separation_J_per_m2": 1.28, "shortest_distance_across_A": 2.14, "interface_dipole_eV": -1.79}, "standard_errors": {}, "definitions": {"electron_barrier_eV": "The substrate's conduction edge less the Fermi level.", "hole_barrier_eV": "The Fermi level less the substrate's valence edge.", "work_of_separation_J_per_m2": "The energy to part the interface into two relaxed slabs, with the film still strained.", "shortest_distance_across_A": "The shortest distance between an atom of the substrate and one of the film.", "interface_dipole_eV": "How far joining raises the film's levels against the substrate's, from where a common vacuum level puts them."}, "search": ["the learned potential PET-MAD, with D3's dispersion, relaxed 32 placings of 2 pairs of endings, and has a work of separation of 1.11 J/m² for this one", "SiO₂ ends, before relaxing and in one cell of its face, in O, Si at 0.4 Å, O at 0.9 Å, O at 1.7 Å", "TaAs ends, before relaxing and in one cell of its face, in Ta, As at 1.0 Å, Ta at 2.9 Å"], "other_endings": ["in the same DFT with SiO₂ ending in O, Si at 1.3 Å, O at 1.7 Å, O at 2.5 Å, which ranks 0.10 J/m² behind: electron barrier 2.97 eV, hole barrier 4.59 eV, dipole −1.83 eV and work of separation 1.25 J/m², with a bare ionisation energy of 10.79 eV for SiO₂ and Ta–O nearest across (its joined cell's furthest atom, of O, moved 1.22 Å; less sure, for a rearranged joined cell and a rearranged bare slab)"], "bonding": "shortest distance across 2.14 Å (Ta–O, the film's atom first); contacts within 1.17 times their covalent radii and 0.7 Å of both atoms' shortest: Ta–O 12.2 per nm² at 2.14–2.33 Å, Ta–Si 8.2 per nm² at 2.62–2.89 Å", "structure": {"cell_A": [[4.954, 0.0, 0.0], [0.0, 4.954, 0.0], [0.0, 0.0, 43.2]], "symbols": "O Si O O Si O O Si O O Si O O Si O O Si O O Si O O Si O O Si O O Si O O Si O As Ta As Ta As Ta As Ta As Ta As Ta As Ta As Ta", "substrate_atoms": 33, "positions_from_the_learned_potential_A": [[4.17, 1.31, 7.24], [0.48, 0.94, 7.98], [1.1, 4.43, 8.15], [1.34, 1.92, 8.92], [1.53, 3.46, 9.37], [3.06, 3.67, 9.81], [0.59, 3.77, 10.65], [4.0, 3.99, 11.08], [3.79, 0.58, 11.52], [3.65, 3.05, 12.34], [3.44, 1.51, 12.79], [1.91, 1.3, 13.24], [4.38, 1.17, 14.05], [0.96, 0.96, 14.5], [1.17, 4.38, 14.95], [1.3, 1.91, 15.77], [1.51, 3.44, 16.22], [3.05, 3.65, 16.67], [0.57, 3.78, 17.48], [3.99, 3.99, 17.93], [3.78, 0.57, 18.38], [3.65, 3.05, 19.2], [3.44, 1.51, 19.65], [1.91, 1.35, 20.12], [4.37, 1.12, 20.91], [0.95, 0.96, 21.35], [1.25, 4.39, 21.79], [1.21, 1.9, 22.65], [1.69, 3.4, 22.97], [3.3, 3.4, 23.2], [0.86, 3.89, 24.35], [4.09, 3.6, 24.64], [3.39, 0.17, 24.99], [0.53, 0.42, 35.96], [0.53, 2.9, 35.02], [4.25, 1.66, 33.03], [4.25, 4.14, 32.08], [3.02, 0.42, 30.13], [2.98, 2.87, 29.21], [4.32, 4.1, 27.41], [4.1, 1.61, 26.45], [3.01, 2.9, 35.96], [3.01, 0.43, 35.02], [1.77, 4.14, 33.03], [1.77, 1.66, 32.08], [0.53, 2.91, 30.15], [0.57, 0.45, 29.23], [1.65, 1.74, 27.2], [1.89, 4.22, 26.4]], "relaxed_positions_A": [[4.17, 1.31, 7.24], [0.48, 0.94, 7.98], [1.1, 4.43, 8.15], [1.34, 1.92, 8.92], [1.53, 3.46, 9.37], [3.06, 3.67, 9.81], [0.59, 3.77, 10.65], [4.0, 3.99, 11.08], [3.79, 0.58, 11.52], [3.65, 3.05, 12.34], [3.44, 1.51, 12.79], [1.91, 1.3, 13.24], [4.38, 1.17, 14.05], [0.96, 0.96, 14.5], [1.17, 4.38, 14.95], [1.3, 1.91, 15.77], [1.51, 3.44, 16.22], [3.05, 3.65, 16.67], [0.57, 3.78, 17.48], [3.99, 3.99, 17.93], [3.78, 0.57, 18.38], [3.65, 3.05, 19.2], [3.44, 1.51, 19.65], [1.9, 1.36, 20.09], [4.37, 1.11, 20.9], [0.96, 0.97, 21.35], [1.28, 4.4, 21.76], [1.21, 1.93, 22.62], [1.71, 3.42, 22.97], [3.31, 3.39, 23.19], [0.87, 3.92, 24.33], [4.11, 3.57, 24.65], [3.41, 0.14, 25.03], [0.54, 0.39, 36.03], [0.54, 2.87, 35.1], [4.26, 1.63, 33.11], [4.26, 4.1, 32.15], [3.03, 0.38, 30.22], [2.99, 2.84, 29.28], [4.31, 4.09, 27.45], [4.05, 1.64, 26.42], [3.02, 2.86, 36.03], [3.02, 0.39, 35.1], [1.78, 4.1, 33.11], [1.78, 1.62, 32.15], [0.53, 2.87, 30.24], [0.58, 0.42, 29.3], [1.62, 1.68, 27.28], [1.89, 4.16, 26.4]], "largest_force_eV_per_A": 0.048}, "notes_on_the_results": {"warnings": ["TaAs has few states at its Fermi level, which its faces, strain or doping can therefore move, and it's calculated without spin–orbit coupling.", "Alone, the slab of TaAs has rearranged, moving an atom of Ta by 2.1 Å. Its bare levels are that slab's, and the work is measured against it."]}, "run_times": ["structure search with the learned potential PET-MAD and D3 (49 atoms): 197 s on 16 vCPUs (AMD EPYC).", "r²SCAN+rVV10 potentials and edges of a bulk crystal in our DFT code (12 atoms): 4 s on 16 vCPUs (AMD EPYC).", "HSE06 band edges of a bulk crystal in our DFT code (12 atoms): 8 s on 16 vCPUs (AMD EPYC).", "r²SCAN+rVV10 relaxation of a slab in our DFT code, 5 runs (16 to 49 atoms): 18 to 332 s each on 16 vCPUs (AMD EPYC, Intel Xeon).", "r²SCAN+rVV10 single point of a slab in our DFT code, 5 runs (16 to 49 atoms): 46 to 582 s each on 16 vCPUs (AMD EPYC, Intel Xeon)."]}